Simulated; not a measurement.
{"property": "cleavage with guests", "host": "Rh", "host_structure": "fcc", "plane": "(1 1 1)", "guest": "Sn on Rh sites", "coverage": "4.0 per nm², which is 1 in 4 of the plane's own cells", "series": ["The cleavage of fcc Rh on (1 1 1), with guests on Rh sites, 1 in 4 cells", "The cleavage of fcc Rh on (1 1 1), with Sn on Rh sites"], "definition": "The guests lie in an ordered sheet at the cut. The work of separation is the energy to part the crystal at a cut, per unit area, and so is the sum of the two new faces' energies. The rigid one moves the two sides apart with no atom relaxed, and the traction is its slope with the opening. The relaxed work's change for each guest is the guest's energy on the new face less that in the crystal, which is the segregation energy in Rice and Wang's theory of embrittlement. A negative one weakens the crystal. The number of guests is fixed, as in a fast fracture, and every cell is neutral. The relaxed work takes them from their lowest form in the crystal to their lowest on a face, and the rigid one parts the crystal as it has relaxed around them. The rigid values are those of one cut. The cut one layer further along, or one that leaves the guests on the other half, can be weaker. Other defects of the same atoms in the crystal, such as an interstitial guest beside a vacancy, weren't searched, and may be lower. The z axis is the plane's normal, so a slab's upper face is (1 1 1).", "method": "r²SCAN in VASP 6.6.1 (a patched build), on 28 sites that are 15.4 Å thick, in a cell of 5.37 × 5.37 Å at 60°, with about 12.5 Å of vacuum once they're apart. The learned potential PET-MAD ranked the plane's cuts, of which r²SCAN's lowest was taken, and searched the clean faces for a reconstruction in this cell. It then relaxed the guest from the faces' outermost Rh sites, and from each sort of Rh site in the crystal, in 22 relaxations. r²SCAN relaxed the lowest forms, and every value and structure here is DFT's. In the crystal the plane's lattice and the cell's lean were held, and its height relaxed on the coarser mesh, so the traction at no opening isn't quite zero. The guest was given no moment of its own in its relaxations. In the guest's relaxations, the host's own atoms were given moments only on a face whose clean form has some. Proposed forms in which a layer peels off, or a whole dense plane of a clean face slides onto other sites, were left out, since in a metastable crystal they begin another phase. The slab's middle, with 4 of its atoms, was held as in the crystal. The rest was relaxed on 25 k-points, and the energy is on 75 k-points, with Methfessel–Paxton smearing of 0.16 eV and, where its faces differ, a dipole correction. A relaxation had that only if the slab has a gap and its two vacuum levels differ by over 1 eV. The closed cell has the same points in the plane, and its cut was opened by lengthening its third vector, with fewer points along that as it opens, which can move the curve's tail by up to 3% of the work. All values are from plane waves to 600 eV and the PAW datasets Rh_sv_GW and Sn_d_GW. Stresses were corrected for the basis's Pulay stress. Moments, parallel on each face, were tried on any d elements among the atoms that lose bonds. A magnetic state is given if it's over 4 meV lower, so where moments are just setting in, a traction can be too high by a few per cent of the peak. PBEsol, RPBE and r²SCAN+rVV10 repeated the key energies, and the traction at r²SCAN's peak, as single points on its structures, strained to their own lattices, but for r²SCAN+rVV10, which is on r²SCAN's. The other functionals had the starting moments of r²SCAN's magnetic states, and tried no others. Bader's charges are from critic2. Neighbours are listed out to 3.28 Å, or to 1.22 times the nearest one's distance if that is more, and gaps are those on the k-mesh. There is no spin–orbit coupling, zero-point motion or temperature.", "known_errors": "On the cases calculated so far, the main method missed its check against published measurements, most of them taken from abstracts or at second hand: against solutes' measured enthalpies of segregation to elements' surfaces, the sign was right in 63 of 69. The size was off by 85% (0.33 eV) at the median of 30, and typically 1.7 times the measured one, and the order was right in 87% of the pairs whose measurements differ by over 30%. In a few tests, a finer k-mesh, a thicker slab or single points in a second code, our DFT code, moved a guest's change in the relaxed work by about 0.01 eV, or under 1% of its cell's work. A harder search of 9 random cases moved none by over 0.01 eV. Those forms are included, but a face, or a guest on a site, may have a lower one too. The changes in the rigid work and the traction depend far more on the guest's form, and on how it lies to the cut: with N in AlN, two equally low forms give the first as 0.0 and −1.0 eV. ", "change_in_the_relaxed_work_eV_per_guest": {"r2SCAN": -1.25, "PBEsol": -1.33, "RPBE": -1.12, "r2SCAN+rVV10": -1.29}, "agreement_on_that_change": "The methods agree on the sign. They span 0.21 eV, or 17% of their mean size.", "change_in_the_relaxed_work_percent": {"r2SCAN": -17.6, "PBEsol": -17.6, "RPBE": -19.2, "r2SCAN+rVV10": -15.5}, "change_in_the_rigid_work_eV_per_guest": {"r2SCAN": -1.01, "PBEsol": -1.08, "RPBE": -0.9, "r2SCAN+rVV10": -1.05}, "change_in_the_peak_traction_percent": {"r2SCAN": -13.2, "PBEsol": -13.9, "RPBE": -14.3, "r2SCAN+rVV10": -12.7}, "agreement_on_the_traction's_change": "The methods agree on the sign. They span 1.6 percentage points, or 12% of their mean size.", "relaxed_work_of_separation_J_per_m2": {"with_guests": {"r2SCAN": 3.74, "PBEsol": 4.04, "RPBE": 2.95, "r2SCAN+rVV10": 4.49}, "clean": {"r2SCAN": 4.54, "PBEsol": 4.91, "RPBE": 3.65, "r2SCAN+rVV10": 5.32}}, "peak_traction_GPa": {"with_guests": {"r2SCAN": 30.0, "PBEsol": 32.6, "RPBE": 25.5, "r2SCAN+rVV10": 32.4}, "clean": {"r2SCAN": 34.5, "PBEsol": 37.8, "RPBE": 29.8, "r2SCAN+rVV10": 37.1}}, "cut": {"bonds_broken_in_the_cell": "12 Rh–Rh of 2.69 Å", "outermost_atoms": "4 Rh on both faces", "gap_between_its_atomic_planes_ang": 2.19}, "perfect_crystal_r2SCAN": {"space_group": "Fm-3m (225)", "conventional_cell_to_which_the_indices_refer": {"a_ang": 3.8}, "atoms": [{"element": "Rh", "neighbours_ang": "12 Rh at 2.687", "bader_charge_e": 0.0}]}, "guest_in_the_crystal_r2SCAN": {"distance_from_the_cut's_middle_ang": 1.13, "neighbours_ang": "6 Rh at 2.687, 6 Rh at 2.752", "bader_charge_e": 0.97, "expansion_along_the_normal_on_the_coarser_mesh_ang": 0.14, "that_on_the_finer_mesh_estimated_from_its_remaining_stress_ang": 0.11, "starts_on_the_coarser_mesh": [{"start": "one of the search's", "ended": "as the one given"}], "structure": {"cell_ang": [[5.374, 0.0, 0.0], [2.687, 4.654, 0.0], [-2.687, -1.551, 15.495]], "atoms_ang": ["Rh 1.344 0.776 1.116", "Rh 2.686 1.551 3.336", "Rh 4.031 2.327 5.539", "Rh 5.373 3.102 7.741", "Rh 6.718 3.879 9.910", "Rh 8.046 4.645 12.128", "Rh 2.671 3.112 1.153", "Rh 4.031 3.880 3.336", "Rh 5.373 4.655 5.541", "Rh 6.718 5.432 7.741", "Rh 8.060 6.206 9.946", "Rh 9.405 7.000 12.128", "Rh 10.749 7.757 14.389", "Rh 4.031 0.757 1.153", "Rh 5.376 1.551 3.336", "Rh 6.718 2.326 5.541", "Rh 8.063 3.102 7.741", "Rh 9.405 3.877 9.946", "Rh 10.764 4.645 12.128", "Rh 12.092 5.430 14.389", "Rh 5.390 3.112 1.153", "Rh 6.718 3.879 3.372", "Rh 8.063 4.655 5.541", "Rh 9.405 5.430 7.743", "Rh 10.750 6.206 9.946", "Rh 12.092 6.981 12.166", "Rh 13.436 7.757 14.389", "Sn 9.405 5.430 14.389"]}}, "guest_on_a_face_r2SCAN": {"face": "upper", "height_over_the_host's_outermost_atom_ang": 0.43, "neighbours_ang": "6 Rh at 2.721, 3 Rh at 3.000", "bader_charge_e": 0.67, "work_function_eV": {"upper_face": 4.78, "lower_face": 5.15}, "starts_on_the_coarser_mesh": [{"start": "one of the search's", "ended": "as the one given"}], "structure": {"cell_ang": [[5.374, 0.0, 0.0], [2.687, 4.654, 0.0], [0.0, 0.0, 25.7]], "atoms_ang": ["Rh 1.344 0.775 6.295", "Rh 2.689 1.552 8.440", "Rh 4.031 2.327 10.629", "Rh 5.375 3.103 12.832", "Rh 6.718 3.878 15.005", "Rh 8.070 4.659 17.227", "Rh 2.684 3.105 6.302", "Rh 4.031 3.877 8.440", "Rh 5.374 4.655 10.623", "Rh 6.718 5.430 12.832", "Rh 8.061 6.206 15.040", "Rh 9.405 6.972 17.227", "Rh 10.756 7.753 19.371", "Rh 4.031 0.772 6.302", "Rh 5.373 1.552 8.440", "Rh 6.718 2.326 10.623", "Rh 8.062 3.103 12.832", "Rh 9.405 3.878 15.040", "Rh 10.741 4.659 17.227", "Rh 12.093 5.438 19.371", "Rh 5.378 3.105 6.302", "Rh 6.718 3.878 8.447", "Rh 8.063 4.655 10.623", "Rh 9.405 5.430 12.832", "Rh 10.750 6.206 15.040", "Rh 12.093 6.981 17.224", "Rh 13.429 7.753 19.371", "Sn 9.405 5.430 19.800"]}}, "clean_slab_r2SCAN": {"work_function_eV": 5.12, "largest_move_from_the_crystal's_sites_ang": 0.05}, "rigid_opening_with_guests_r2SCAN": {"columns": ["opening_ang", "energy_J_per_m2", "traction_GPa"], "rows": ["0 | 0.0 | 0.44", "0.25 | 0.389 | 25.8", "0.45 | 0.962 | 30.0", "0.65 | 1.548 | 28.0", "0.9 | 2.184 | 22.8", "1.4 | 3.056 | 12.7", "2.2 | 3.673 | 4.2", "apart | 3.95 | –"]}, "rigid_opening_clean_r2SCAN": {"columns": ["opening_ang", "energy_J_per_m2", "traction_GPa"], "rows": ["0 | 0.0 | 0.17", "0.25 | 0.437 | 29.2", "0.45 | 1.093 | 34.5", "0.65 | 1.77 | 32.6", "0.9 | 2.513 | 26.8", "1.4 | 3.545 | 15.1", "2.2 | 4.276 | 4.88", "apart | 4.594 | –"]}, "run_times": ["r²SCAN relaxation of the crystal, in VASP (1 atoms): 168 s on 16 vCPUs (AMD EPYC).", "a search of cuts and their faces on the learned potential PET-MAD (7 atoms): 60 s on 16 vCPUs (Intel Xeon).", "r²SCAN relaxation of a slab, in VASP (7 atoms): 399 s on 16 vCPUs (AMD EPYC).", "r²SCAN trial of moments, in VASP (7 atoms): 632 s on 16 vCPUs (AMD EPYC).", "r²SCAN relaxation of a slab, from a shake, in VASP (7 atoms): 745 s on 16 vCPUs (AMD EPYC).", "a search of faces in a wider cell on the learned potential PET-MAD (28 atoms): 215 s on 16 vCPUs (AMD EPYC).", "r²SCAN relaxation of a slab, in VASP, 2 runs (28 atoms): 482 to 1,382 s each on 32 vCPUs (AMD EPYC).", "r²SCAN trial of moments, in VASP (28 atoms): 1,344 s on 32 vCPUs (AMD EPYC).", "r²SCAN relaxation of a slab, from a shake, in VASP (28 atoms): 6,677 s on 32 vCPUs (AMD EPYC).", "a search of a guest's sites on the learned potential PET-MAD (28 atoms): 103 s on 16 vCPUs (AMD EPYC).", "r²SCAN single point of the closed cell, in VASP, 3 runs (28 atoms): 384 to 927 s each on 32 vCPUs (AMD EPYC, Intel Xeon).", "r²SCAN single point of a slab, in VASP, 4 runs (28 atoms): 1,616 to 3,394 s each on 32 vCPUs (AMD EPYC, Intel Xeon).", "r²SCAN single point of a partly opened cut, in VASP, 12 runs (28 atoms): 842 to 1,915 s each on 32 vCPUs (AMD EPYC, Intel Xeon).", "PBEsol relaxation of the crystal, in VASP (1 atoms): 27 s on 16 vCPUs (AMD EPYC).", "PBEsol single point of the closed cell, in VASP, 2 runs (28 atoms): 501 to 798 s each on 32 vCPUs (AMD EPYC).", "PBEsol single point of a slab, in VASP, 4 runs (28 atoms): 475 to 5,527 s each on 32 vCPUs (AMD EPYC).", "PBEsol single point of a partly opened cut, in VASP, 2 runs (28 atoms): 564 to 1,194 s each on 32 vCPUs (AMD EPYC).", "RPBE relaxation of the crystal, in VASP (1 atoms): 35 s on 16 vCPUs (AMD EPYC).", "RPBE single point of the closed cell, in VASP, 2 runs (28 atoms): 401 to 852 s each on 32 vCPUs (AMD EPYC).", "RPBE single point of a slab, in VASP, 4 runs (28 atoms): 646 to 2,801 s each on 32 vCPUs (AMD EPYC, Intel Xeon).", "RPBE single point of a partly opened cut, in VASP, 2 runs (28 atoms): 758 to 1,747 s each on 32 vCPUs (AMD EPYC, Intel Xeon).", "r²SCAN+rVV10 single point of the closed cell, in VASP, 2 runs (28 atoms): 573 to 912 s each on 32 vCPUs (AMD EPYC, Intel Xeon).", "r²SCAN+rVV10 single point of a slab, in VASP, 4 runs (28 atoms): 882 to 2,075 s each on 32 vCPUs (AMD EPYC, Intel Xeon).", "r²SCAN+rVV10 single point of a partly opened cut, in VASP, 2 runs (28 atoms): 1,178 to 1,291 s each on 32 vCPUs (AMD EPYC).", "r²SCAN relaxation of the crystal with its guest, in VASP (28 atoms): 1,249 s on 32 vCPUs (AMD EPYC)."]}